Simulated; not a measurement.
{"material": "P6/mmm BaAg₅(10-10) on C2/m Al₂O₃(100)", "family": "metals on semiconductors and insulators", "design": {"substrate": "Al2O3 C2/m", "film": "BaAg5", "fit": 1}, "method": "One abrupt interface between two stoichiometric slabs in vacuum, at 0 K, with the film strained to the substrate. Indices are on the axes of each space group's standard setting. Each crystal was relaxed beforehand in r²SCAN+rVV10 in VASP. The learned potential PET-MAD ranked its faces and endings, and with D3 chose the arrangement, and but for magnetic metals and some other magnets set the film's thinning and inner displacements and each slab's far face, which DFT holds as they are. r²SCAN+rVV10 in our DFT code (PAW, 480 eV, dipole correction) relaxed up to 6 Å on each side of the interface, and the same atoms of each slab alone, for up to three pairs of endings. The values are those of the pair with the highest work of separation less the cost of its two cuts, which is the potential's less what the bare slabs gain in DFT. Band edges are those of the unstrained bulk crystals in HSE06, plus any spin–orbit shift from r²SCAN in VASP, lined up by the atoms' potentials in each slab's middle, and followed to the interface along any field there.", "check_against_measurements": {"summary": "The barriers were compared with published measurements on 249 pairs, whatever face was measured and with a pair's two barriers related by its measured gap, and were 0.45 eV off for electrons and 0.53 for holes (root mean square), with the largest misses on wide gaps. Their differences between two substrates under one metal beat predicting none, though for electrons only narrowly without the gaps of over 5 eV, but those between two metals on one substrate didn't: they were 0.44 eV off against 0.38, though 70% of those measured at 0.2 eV or more had the right sign. The works were compared with those of 62 pairs, mostly from liquid drops on ceramics or glass and then raised by 28% (the median by which the solid metals' calculated surface energies exceed their liquids' measured surface tensions), and were 0.76 J/m² too high on average, most of all on nitrides, SiC and diamond, and their differences were worse than predicting none (1.04 against 0.54 J/m²). The dipole is unchecked. Where two metals' barriers were calculated to differ by 0.65 eV or more, the measured difference was typically a third of that, so a ranking of metals is the calculation's, and may not hold in real contacts. The 25 electron barriers that were calculated at 0.6 eV or less, with 1.5 eV or more for holes, were 0.5 eV too low on average. About a fifth of the library was added after this comparison: most of its magnets, ordered alloys and semimetals, every crystal of over 24 atoms, and those with Pr, Nd or a noble gas. Eleven electron barriers with those metals, seven of them Cr's, were then 0.77 eV off, or 0.43 without Cr on BN, which was 2.2 eV too low. Three more were stopped unfinished.", "properties": {"electron barrier": {"bar": "missed, with an error in a change of substrate of 0.63 eV, against a bar of 0.40 and 1.31 for predicting no change", "least_change_taken_as_resolved": "0.65 eV"}, "hole barrier": {"bar": "missed, with an error in a change of substrate of 0.80 eV, against a bar of 0.40 and 1.71 for predicting no change", "least_change_taken_as_resolved": "0.8 eV"}}, "failed": {"a barrier's change between two metals on one substrate": "an error of 0.44 eV, against a bar of 0.40 and 0.38 for predicting no change", "work of separation": "an error in a change of 1.04 J/m², against a bar of 0.45 and 0.54 for predicting no change"}}, "known_limit": "Against measurements of liquid metals on crystals with a gap, this method's works of separation did worse than predicting no change. They are those of ideal, clean faces, and can be many times the measured ones, above all on diamond, SiC and nitrides. Our DFT code often warns that a k-mesh, which is shifted off Γ, lacks the crystal's symmetry. For 107 bulk crystals with that warning, the HSE06 gaps were within 0.1 eV of VASP's. Its effect on the slabs is untested.", "warnings": ["Nothing tests how far the two crystals would react in time, or whether this interface could be grown. Other faces, endings or oxygen contents can give very different values."], "substrate": {"formula": "Al2O3", "space_group": "C2/m", "lattice_lengths_A": [11.754, 2.903, 5.61], "face": "(100)", "cells_in_the_ending": 1, "outer_planes_before_relaxing": "AlO₂, Al at 0.9 Å, O₂ at 2.0 Å", "on_the_relaxed_bare_face": "each element's outermost atom lies at a depth of 0.0 Å for O and 0.3 Å for Al", "hse06_gap_eV": 6.64, "r2scan_rvv10_gap_without_spin_orbit_coupling_eV": 5.57, "spin_orbit_coupling_included": false, "bare_ionisation_energy_eV": 7.94, "bare_electron_affinity_eV": 1.3}, "film": {"formula": "BaAg5", "space_group": "P6/mmm", "lattice_lengths_A": [5.825, 5.825, 4.541], "face": "(10-10)", "cells_in_the_ending": 1, "outer_planes_before_relaxing": "BaAg, Ag at 1.7 Å, Ag₂ at 2.5 Å", "on_the_relaxed_bare_face": "each element's outermost atom lies at a depth of 0.0 Å for Ba and 0.2 Å for Ag", "note": "The lattice lengths are the unstrained crystal's, and the bare levels the strained film's.", "bare_work_function_eV": 2.76}, "fit": "2 cells of BaAg₅(10-10) on 3 of Al₂O₃(100), with [1-210] along [001], in 48.9 Å² and 156 atoms; the film is strained by −3.7% and −4.1% in the plane and +5.4% along its normal", "values": {"electron_barrier_eV": 1.72, "hole_barrier_eV": 4.92, "work_of_separation_J_per_m2": 0.81, "shortest_distance_across_A": 2.76, "interface_dipole_eV": -0.25}, "standard_errors": {}, "definitions": {"electron_barrier_eV": "The substrate's conduction edge less the Fermi level.", "hole_barrier_eV": "The Fermi level less the substrate's valence edge.", "work_of_separation_J_per_m2": "The energy to part the interface into two relaxed slabs, with the film still strained.", "shortest_distance_across_A": "The shortest distance between an atom of the substrate and one of the film.", "interface_dipole_eV": "How far joining raises the film's levels against the substrate's, from where a common vacuum level puts them."}, "search": ["the learned potential PET-MAD, with D3's dispersion, relaxed 32 placings of 2 pairs of endings, and has a work of separation of 0.90 J/m² for this one", "Al₂O₃ ends, before relaxing and in one cell of its face, in AlO₂, Al at 0.9 Å, O₂ at 2.0 Å", "BaAg₅ ends, before relaxing and in one cell of its face, in BaAg, Ag at 1.7 Å, Ag₂ at 2.5 Å"], "other_endings": ["in the same DFT with BaAg₅ ending in Ag, Ag₂ at 0.8 Å, Ag at 1.7 Å, which ranks 0.30 J/m² behind: electron barrier 2.19 eV, hole barrier 4.45 eV, dipole +0.62 eV and work of separation 0.51 J/m², with a bare work function of 4.11 eV for BaAg₅ and Ag–O nearest across (its joined cell's furthest atom, of Ag, moved 0.19 Å)"], "bonding": "shortest distance across 2.76 Å (Ag–Al, the film's atom first); contacts within 1.17 times their covalent radii and 0.7 Å of both atoms' shortest: Ag–Al 4.1 per nm² at 2.76–3.06 Å, Ba–O 8.2 per nm² at 2.89–3.03 Å, Ba–Al 4.1 per nm² at 3.44–3.51 Å", "structure": {"cell_A": [[0.0, 5.61, 0.0], [-8.709, 0.0, 0.0], [0.0, 0.0, 51.2]], "symbols": "O O Al Al O O Al Al O O O O Al Al O O Al Al O O O O Al Al O O Al Al O O O O Al Al O O Al Al O O O O Al Al O O Al Al O O O O Al Al O O Al Al O O O O Al Al O O Al Al O O O O Al Al O O Al Al O O O O Al Al O O Al Al O O O O Al Al O O Al Al O O O O Al Al O O Al Al O O O O Al Al O O Al Al O O Ag Ag Ag Ag Ba Ag Ag Ag Ag Ag Ba Ag Ag Ag Ag Ag Ba Ag Ag Ag Ag Ag Ba Ag Ag Ag Ag Ag Ba Ag Ag Ag Ag Ag Ba Ag", "substrate_atoms": 120, "positions_from_the_learned_potential_A": [[-4.35, 1.14, 6.78], [-4.35, 4.31, 6.8], [-5.81, 5.53, 7.04], [-4.35, 2.72, 7.62], [-5.81, 2.7, 8.63], [-5.8, 5.56, 8.86], [-4.35, 5.52, 9.82], [-5.8, 2.8, 10.51], [-4.35, 3.97, 10.61], [-4.35, 1.45, 10.71], [-5.81, 2.64, 12.46], [-2.9, 0.11, 12.59], [-4.35, 1.28, 12.63], [-5.81, 4.16, 13.4], [-4.35, 4.11, 14.38], [-4.35, 1.41, 14.49], [-5.81, 1.36, 15.47], [-4.35, 4.23, 16.24], [-5.81, 5.41, 16.28], [-2.9, 2.88, 16.41], [-4.35, 4.06, 18.16], [-4.35, 1.53, 18.29], [-5.81, 2.71, 18.33], [-4.35, 5.59, 19.1], [-5.81, 5.54, 20.08], [-5.81, 2.83, 20.19], [-4.35, 2.78, 21.17], [-5.81, 0.05, 21.94], [-4.35, 1.23, 21.98], [-4.35, 4.31, 22.11], [-5.81, 5.48, 23.87], [-2.89, 2.95, 24.01], [-4.35, 4.13, 24.0], [-5.81, 1.4, 24.76], [-4.36, 1.37, 25.74], [-4.36, 4.23, 25.89], [-2.91, 4.2, 26.85], [-4.36, 1.39, 27.54], [-2.98, 2.68, 27.8], [-2.98, 0.1, 27.82], [-1.45, 1.14, 6.78], [-1.45, 4.31, 6.8], [-2.9, 5.53, 7.04], [-1.45, 2.72, 7.62], [-2.9, 2.7, 8.63], [-2.9, 5.56, 8.86], [-1.45, 5.52, 9.82], [-2.9, 2.8, 10.51], [-1.45, 3.97, 10.61], [-1.45, 1.45, 10.71], [-2.9, 2.64, 12.46], [-0.0, 0.11, 12.59], [-1.45, 1.28, 12.63], [-2.9, 4.16, 13.4], [-1.45, 4.11, 14.38], [-1.45, 1.41, 14.49], [-2.9, 1.36, 15.47], [-1.45, 4.23, 16.24], [-2.9, 5.41, 16.28], [-0.0, 2.88, 16.41], [-1.45, 4.06, 18.16], [-1.45, 1.53, 18.29], [-2.9, 2.71, 18.33], [-1.45, 5.59, 19.1], [-2.9, 5.54, 20.08], [-2.9, 2.83, 20.19], [-1.45, 2.78, 21.17], [-2.9, 0.05, 21.94], [-1.45, 1.23, 21.98], [-1.45, 4.31, 22.11], [-2.89, 5.48, 23.89], [-0.0, 2.95, 24.02], [-1.45, 4.13, 24.01], [-2.87, 1.4, 24.81], [-1.45, 1.37, 25.88], [-1.45, 4.24, 25.92], [-8.7, 4.2, 26.86], [-1.46, 1.39, 27.84], [-8.65, 2.69, 27.82], [-8.65, 0.1, 27.85], [-7.26, 1.14, 6.78], [-7.26, 4.31, 6.8], [-8.71, 5.53, 7.04], [-7.26, 2.72, 7.62], [-8.71, 2.7, 8.63], [-8.71, 5.56, 8.86], [-7.26, 5.52, 9.82], [-8.71, 2.8, 10.51], [-7.26, 3.97, 10.61], [-7.26, 1.45, 10.71], [-8.71, 2.64, 12.46], [-5.81, 0.11, 12.59], [-7.26, 1.28, 12.63], [0.0, 4.16, 13.4], [-7.26, 4.11, 14.38], [-7.26, 1.41, 14.49], [0.0, 1.36, 15.47], [-7.26, 4.23, 16.24], [0.0, 5.41, 16.28], [-5.81, 2.88, 16.41], [-7.26, 4.06, 18.16], [-7.26, 1.53, 18.29], [0.0, 2.71, 18.33], [-7.26, 5.59, 19.1], [0.0, 5.54, 20.08], [0.0, 2.83, 20.19], [-7.26, 2.78, 21.17], [0.0, 0.05, 21.94], [-7.26, 1.23, 21.98], [-7.26, 4.31, 22.11], [-0.01, 5.49, 23.9], [-5.81, 2.96, 23.99], [-7.26, 4.13, 24.01], [-0.02, 1.4, 24.84], [-7.24, 1.37, 25.79], [-7.25, 4.23, 25.9], [-5.8, 4.2, 26.86], [-7.23, 1.39, 27.63], [-5.78, 2.66, 27.77], [-5.77, 0.13, 27.8], [-8.22, 4.21, 44.42], [-1.69, 5.59, 43.58], [-1.69, 2.82, 43.59], [-8.22, 1.4, 42.83], [-8.23, 4.21, 41.06], [-1.69, 1.4, 41.02], [-8.22, 1.4, 39.29], [-1.69, 2.8, 38.4], [-1.69, 5.61, 38.4], [-8.22, 4.21, 37.51], [-8.22, 1.4, 35.74], [-1.69, 4.21, 35.74], [-8.22, 4.22, 33.95], [-1.71, 5.59, 33.11], [-1.69, 2.81, 33.12], [-8.22, 1.39, 32.34], [-8.25, 4.2, 30.25], [-1.65, 1.41, 30.62], [-3.87, 4.21, 44.42], [-6.05, 5.59, 43.58], [-6.05, 2.82, 43.59], [-3.87, 1.4, 42.83], [-3.88, 4.21, 41.06], [-6.04, 1.4, 41.02], [-3.86, 1.4, 39.29], [-6.04, 2.8, 38.4], [-6.04, 5.61, 38.4], [-3.86, 4.21, 37.51], [-3.86, 1.4, 35.74], [-6.04, 4.21, 35.74], [-3.87, 4.2, 33.96], [-6.02, 5.59, 33.11], [-6.04, 2.81, 33.12], [-3.87, 1.42, 32.23], [-3.79, 4.22, 30.17], [-6.1, 1.41, 30.62]], "relaxed_positions_A": [[-4.35, 1.14, 6.78], [-4.35, 4.31, 6.8], [-5.81, 5.53, 7.04], [-4.35, 2.72, 7.62], [-5.81, 2.7, 8.63], [-5.8, 5.56, 8.86], [-4.35, 5.52, 9.82], [-5.8, 2.8, 10.51], [-4.35, 3.97, 10.61], [-4.35, 1.45, 10.71], [-5.81, 2.64, 12.46], [-2.9, 0.11, 12.59], [-4.35, 1.28, 12.63], [-5.81, 4.16, 13.4], [-4.35, 4.11, 14.38], [-4.35, 1.41, 14.49], [-5.81, 1.36, 15.47], [-4.35, 4.23, 16.24], [-5.81, 5.41, 16.28], [-2.9, 2.88, 16.41], [-4.35, 4.06, 18.16], [-4.35, 1.53, 18.29], [-5.81, 2.71, 18.33], [-4.35, 5.59, 19.1], [-5.81, 5.54, 20.08], [-5.81, 2.83, 20.19], [-4.35, 2.78, 21.17], [-5.81, 0.05, 21.94], [-4.35, 1.23, 21.98], [-4.35, 4.31, 22.11], [-5.81, 5.48, 23.86], [-2.89, 2.95, 23.99], [-4.35, 4.12, 24.02], [-5.82, 1.4, 24.79], [-4.35, 1.37, 25.75], [-4.35, 4.23, 25.87], [-2.91, 4.21, 26.86], [-4.36, 1.4, 27.57], [-2.97, 2.69, 27.79], [-2.97, 0.11, 27.82], [-1.45, 1.14, 6.78], [-1.45, 4.31, 6.8], [-2.9, 5.53, 7.04], [-1.45, 2.72, 7.62], [-2.9, 2.7, 8.63], [-2.9, 5.56, 8.86], [-1.45, 5.52, 9.82], [-2.9, 2.8, 10.51], [-1.45, 3.97, 10.61], [-1.45, 1.45, 10.71], [-2.9, 2.64, 12.46], [0.0, 0.11, 12.59], [-1.45, 1.28, 12.63], [-2.9, 4.16, 13.4], [-1.45, 4.11, 14.38], [-1.45, 1.41, 14.49], [-2.9, 1.36, 15.47], [-1.45, 4.23, 16.24], [-2.9, 5.41, 16.28], [0.0, 2.88, 16.41], [-1.45, 4.06, 18.16], [-1.45, 1.53, 18.29], [-2.9, 2.71, 18.33], [-1.45, 5.59, 19.1], [-2.9, 5.54, 20.08], [-2.9, 2.83, 20.19], [-1.45, 2.78, 21.17], [-2.9, 0.05, 21.94], [-1.45, 1.23, 21.98], [-1.45, 4.31, 22.11], [-2.89, 5.48, 23.87], [-0.0, 2.94, 24.01], [-1.45, 4.13, 24.03], [-2.87, 1.4, 24.82], [-1.45, 1.37, 25.87], [-1.45, 4.24, 25.9], [-8.7, 4.21, 26.87], [-1.46, 1.4, 27.84], [-8.67, 2.7, 27.81], [-8.66, 0.1, 27.84], [-7.26, 1.14, 6.78], [-7.26, 4.31, 6.8], [-8.71, 5.53, 7.04], [-7.26, 2.72, 7.62], [-8.71, 2.7, 8.63], [-8.71, 5.56, 8.86], [-7.26, 5.52, 9.82], [-8.71, 2.8, 10.51], [-7.26, 3.97, 10.61], [-7.26, 1.45, 10.71], [-8.71, 2.64, 12.46], [-5.81, 0.11, 12.59], [-7.26, 1.28, 12.63], [0.0, 4.16, 13.4], [-7.26, 4.11, 14.38], [-7.26, 1.41, 14.49], [0.0, 1.36, 15.47], [-7.26, 4.23, 16.24], [0.0, 5.41, 16.28], [-5.81, 2.88, 16.41], [-7.26, 4.06, 18.16], [-7.26, 1.53, 18.29], [0.0, 2.71, 18.33], [-7.26, 5.59, 19.1], [0.0, 5.54, 20.08], [0.0, 2.83, 20.19], [-7.26, 2.78, 21.17], [0.0, 0.05, 21.94], [-7.26, 1.23, 21.98], [-7.26, 4.31, 22.11], [-0.0, 5.49, 23.89], [-5.81, 2.95, 23.97], [-7.26, 4.12, 24.03], [-0.01, 1.4, 24.86], [-7.25, 1.37, 25.82], [-7.25, 4.24, 25.89], [-5.8, 4.21, 26.85], [-7.22, 1.4, 27.71], [-5.77, 2.67, 27.74], [-5.77, 0.12, 27.78], [-8.29, 4.21, 44.43], [-1.75, 5.6, 43.59], [-1.76, 2.83, 43.59], [-8.28, 1.41, 42.84], [-8.29, 4.21, 41.06], [-1.75, 1.41, 41.03], [-8.28, 1.41, 39.3], [-1.75, 2.81, 38.41], [-1.75, 5.62, 38.41], [-8.28, 4.21, 37.52], [-8.28, 1.41, 35.75], [-1.75, 4.21, 35.75], [-8.28, 4.22, 33.97], [-1.77, 5.6, 33.1], [-1.76, 2.82, 33.11], [-8.28, 1.4, 32.33], [-8.29, 4.21, 30.29], [-1.7, 1.42, 30.58], [-3.93, 4.21, 44.43], [-6.11, 5.6, 43.59], [-6.11, 2.83, 43.59], [-3.93, 1.41, 42.84], [-3.94, 4.21, 41.06], [-6.11, 1.41, 41.03], [-3.93, 1.41, 39.3], [-6.1, 2.81, 38.41], [-6.1, 5.62, 38.41], [-3.93, 4.21, 37.52], [-3.93, 1.41, 35.75], [-6.1, 4.21, 35.75], [-3.93, 4.2, 33.99], [-6.08, 5.6, 33.11], [-6.1, 2.82, 33.12], [-3.94, 1.42, 32.21], [-3.91, 4.22, 30.22], [-6.18, 1.42, 30.58]], "largest_force_eV_per_A": 0.069}, "run_times": ["structure search with the learned potential PET-MAD and D3 (156 atoms): 324 s on 16 vCPUs (Intel Xeon).", "r²SCAN+rVV10 potentials and edges of a bulk crystal in our DFT code (10 atoms): 5 s on 16 vCPUs (Intel Xeon).", "HSE06 band edges of a bulk crystal in our DFT code (10 atoms): 27 s on 16 vCPUs (Intel Xeon).", "r²SCAN+rVV10 relaxation of a slab in our DFT code, 5 runs (36 to 156 atoms): 37 to 735 s each on 16 vCPUs (AMD EPYC, Intel Xeon).", "r²SCAN+rVV10 single point of a slab in our DFT code, 5 runs (36 to 156 atoms): 29 to 359 s each on 16 vCPUs (AMD EPYC, Intel Xeon)."]}